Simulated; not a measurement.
{"formula": "PbP6N12H4", "space_group": "Fmm2", "property": "Bader charges", "method": {"name": "r²SCAN, with Bader's analysis of the density", "program": "our DFT code", "known_error": "In our tests on over 100 crystals, our DFT code's and VASP's mean charges of an element differed by 0.01 e in the median, and by about 0.3 e at most, in perchlorates, where our DFT code's match a calculation with all the electrons."}, "notes": ["Sites are numbered by element in the order of the structure's list, and are given only where an element's atoms differ by 0.05 e or more.", "A Bader charge is not an oxidation state: in a salt it's usually smaller, and in an alloy it also counts how the atoms share the space.", "Our own script averages the atoms' charges, and gives any maximum of the density on a bond between two like atoms of a non-metal or metalloid to those atoms.", "The values leave out spin–orbit coupling.", "The remaining notes are on the crystal's structure and ground state.", "The gap in r²SCAN is typically 20 to 30% too narrow, by our tests.", "With spin–orbit coupling a gap in r²SCAN is usually too narrow, so it needn't be nearer the real one than the gap without."], "structure": {"cell": {"a": 8.708, "b": 23.028, "c": 4.949}, "sites": [["Pb", "4a", 0, 0, 0.002], ["P", "8c", 0, 0.2145, 0.4437], ["P", "16e", 0.1633, 0.0984, 0.4918], ["N", "8c", 0, 0.0727, 0.5809], ["N", "8c", 0, 0.2285, 0.125], ["N", "16e", 0.148, 0.1717, 0.5187], ["N", "16e", 0.1993, 0.0788, 0.1858], ["H", "16e", 0.2475, 0.1916, 0.0072]], "relaxed_in": "r²SCAN", "starting_structure": "a guess, made by putting other elements into another crystal's structure, and relaxing or resizing it with learned potentials"}, "values": {"mean_charges_e": {"Pb": 1.44, "P": 3.66, "N": -2.1, "H": 0.45}, "charges_of_unlike_sites_e": {"N1": -2.19, "N2": -2.19, "N3": -1.94, "N4": -2.18}, "mean_basin_volumes_Å3": {"Pb": 22.1, "P": 3.4, "N": 16.1, "H": 3.1}}, "ground_state": {"method": "r²SCAN", "program": "our DFT code", "energy_above_hull_meV_per_atom": 0, "magnetic_order": "none"}, "run_times": {"this_property": ["Our DFT code, r²SCAN single point with Bader charges (23 atoms, 243 k-points): 22 s on 16 vCPUs (Intel Xeon)."]}}